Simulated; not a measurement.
{"reaction": "Nb((CH3)3CN)(N(CH3)2)3 + AlH(CH3)2 → NbH((CH3)3CN)(N(CH3)2)2 + Al(N(CH3)2)(CH3)2", "what": "Exchange of ligands in the gas: N(CH3)2 on Nb changes places with H on the Al of AlH(CH3)2.", "abbreviations": {"(CH3)3CN": "tert-butylimido, bound by N"}, "about": "One reaction of two uncharged molecules in the gas. The first is a precursor for atomic layer or chemical vapour deposition, a fragment of one or the product of its earlier exchanges, and the other a co-reactant, etchant, by-product or radical that it may meet. Such reactions run where doses overlap, and are only analogues of those on a surface. The reaction was listed by rule, so the same pair may react faster in another way, and its molecules may never have been made. Each is taken as a monomer, though some, such as BH3 and many of Al's, dimerise. Formulas show which atoms are joined, and no multiple bonds.", "method": {"program": "PySCF 2.15.1, in Gaussian basis sets with density fitting. Elements beyond Kr have scalar-relativistic core potentials, and lighter ones no relativity.", "search": "The learned potential OrbMol-v2 searched each molecule's shapes, conformers and spins. It sought the path from random guesses with the bonds half made, and by drawing the free molecules together, and followed each saddle down on both sides. Isomers of one complex are taken to interconvert freely.", "structures": "The lowest few forms of each molecule and the lowest path's saddles were relaxed in ωB97X-D3(BJ), in def2-TZVP with def2-SVP on C and H. So were that path's intermediates, and the reactants' complex and the deepest one where the potential binds them by over 34 kJ/mol, in one whole spin. That functional also gave the harmonic vibrations (by finite differences), the dipoles, the Mayer bond orders and the Hirshfeld charges, whose free atoms are spherical, spin-restricted Hartree–Fock ones.", "energies": "Single points on those structures in def2-TZVPD, with no counterpoise correction. ωB97M-V is the main method, and each molecule has the spin that is lowest in it. Open shells are unrestricted, and so is a singlet saddle, pair's complex or molecule with a partly filled d shell, where ωB97X-D3(BJ) finds that lower. Those states were tested for stability only in that functional, from which the others start. The d⁰ molecules of Cr, Ru and Os were tested too, unless a doubt says otherwise, but are taken as open shells only where all four functionals prefer that by 8 kJ/mol or more, since exact exchange favours it. Other singlet molecules are restricted and untested. r²SCAN has no exact exchange, and usually puts barriers too low. Spin–orbit coupling is left out, but for the levels of free O, OH and halogen atoms, which are from separate first-order PBE0 runs in our DFT code.", "thermal_terms": "Ideal gases at 1 bar, of rigid rotors with unscaled harmonic vibrations, each in one conformer. The entropy of modes under about 100 cm⁻¹ is damped by Grimme's formula. All the methods share these terms.", "rates": "Transition-state theory from the free reactants over each saddle, with Eckart's tunnelling. That is in series with their meeting, as hard spheres 5 Å across, and with the products' parting, by detailed balance with such a meeting (or for a single product, with its falling apart at kT/h). They're forward rates, in the limit of high pressure, with any complex in a steady state. An error of 10 kJ/mol changes one eightfold at 300 °C. The shared entropies' error can be tenfold too, and isn't in the spread."}, "known_errors": ["Against measurements on small molecules, ωB97M-V missed three of our five marks. Its reaction enthalpies are off by 7 kJ/mol on average (8%) in 27 cases with no transition metal, which passed, and by 20 (24%) in 14 with one, which missed. Its 16 rates of abstraction are off threefold on average, which passed. Its 12 other rates are off twentyfold, and their changes between like cases by 106%, which missed. The worst are its only two of transition metals: Ti(NMe2)4 with NH3 is ten million times too slow, for no known reason, and Fe(CO)4 with H2, which changes spin, 20,000 times too fast. Its 20 activation energies are off by 7 kJ/mol (42%), which missed. In that order CCSD(T), which lacks that Ti case, is off by 6%, 16%, elevenfold, eightfold and 21%. Four more cases have no calculated rate. Nearly all the rates are of silanes and germanes, and none is of Mo, W, Ru, Rh or Ir, nor of an exchange between centres, a silylation, an addition to an oxo or a transfer of O.", "In 47 random cases with a rate, most of them small, a separate search from other random starts gave one over ten times higher in 1 (2%), by 300,000 times, and over ten times lower in 2.", "DFT refines only the potential's lowest saddle for a stage, unless that fails. "], "molecules": {"Nb((CH3)3CN)(N(CH3)2)3": {"spin": "singlet", "reacting_bonds": ["Nb–N 2.00 Å, order 0.85"], "charges_e": ["Nb +0.78"], "dipole_D": 0.88, "symmetry_number": 3}, "AlH(CH3)2": {"spin": "singlet", "reacting_bonds": ["Al–H 1.59 Å, order 0.94"], "charges_e": ["Al +0.55"], "dipole_D": 0.75, "symmetry_number": 2}, "NbH((CH3)3CN)(N(CH3)2)2": {"spin": "singlet", "reacting_bonds": ["Nb–H 1.81 Å, order 0.94"], "charges_e": ["Nb +0.69"], "dipole_D": 2.54, "symmetry_number": 1}, "Al(N(CH3)2)(CH3)2": {"spin": "singlet", "reacting_bonds": ["Al–N 1.78 Å, order 1.14"], "charges_e": ["Al +0.57"], "dipole_D": 0.17, "symmetry_number": 2}}, "reaction_enthalpy_at_298_K_kJ_mol": {"ωB97M-V": -12.0, "PW6B95-D3(BJ)": -6.2, "PBE0-D3(BJ)": -6.3, "r²SCAN-D4": -7.3, "range": "5.8 kJ/mol, of values near zero", "signs": "agree"}, "of_which_zero_point_kJ_mol": 3.3, "reaction_entropy_at_298_K_J_mol_K": 16.5, "ωB97M-V_reaction_free_energy_at_1_bar_kJ_mol": {"100 °C": -18.4, "200 °C": -20.5, "300 °C": -22.6, "400 °C": -24.7}, "paths": [{"whole_spin": "singlet", "tries": 100, "path": "The lowest found. A lower one may exist.", "stages": [{"no_barrier": "On the potential the free reactants can fall together into an intermediate with both the old and the new bonds with no barrier. ωB97X-D3(BJ) single points at 22 places on that approach, from +11 to -184 kJ/mol over those molecules in their lowest spins, show none over 4 kJ/mol, though one between two of them wouldn't show, and that functional and basis tend to bind more than ωB97M-V does."}, {"no_barrier": "On the potential the free products can fall together into an intermediate with both the old and the new bonds with no barrier. ωB97X-D3(BJ) single points at 25 places on that approach, from +9 to -180 kJ/mol over those molecules in their lowest spins, show none over 4 kJ/mol, though one between two of them wouldn't show, and that functional and basis tend to bind more than ωB97M-V does."}], "lowest_complexes_found": [{"what": "the products' complex", "enthalpy_over_the_free_reactants_at_298_K_kJ_mol": {"ωB97M-V": -196.6, "PW6B95-D3(BJ)": -187.5, "PBE0-D3(BJ)": -184.5, "r²SCAN-D4": -181.9, "range": "14.7 kJ/mol, 8% of their mean size", "signs": "agree"}, "entropy_at_298_K_J_mol_K": -223.6, "parting": ["Nb–N 2.26 Å, order 0.51", "Al–H 4.18 Å, order 0.00"], "forming": ["Nb–H 1.81 Å, order 0.92", "Al–N 1.93 Å, order 0.59"], "other_bonds_between_the_two": ["N–Al 1.94 Å, order 0.56"], "charge_on_the_first_reactants_atoms_e": 0.21}, {"what": "an intermediate with both the old and the new bonds", "enthalpy_over_the_free_reactants_at_298_K_kJ_mol": {"ωB97M-V": -152.2, "PW6B95-D3(BJ)": -154.4, "PBE0-D3(BJ)": -152.9, "r²SCAN-D4": -151.4, "range": "3.0 kJ/mol, 2% of their mean size", "signs": "agree"}, "entropy_at_298_K_J_mol_K": -204.4, "parting": ["Nb–N 2.19 Å, order 0.53", "Al–H 1.66 Å, order 0.58"], "forming": ["Nb–H 2.18 Å, order 0.29", "Al–N 1.94 Å, order 0.58"], "charge_on_the_first_reactants_atoms_e": 0.2}, {"what": "the reactants' complex", "enthalpy_over_the_free_reactants_at_298_K_kJ_mol": {"ωB97M-V": -142.7, "PW6B95-D3(BJ)": -147.5, "PBE0-D3(BJ)": -148.3, "r²SCAN-D4": -151.5, "range": "8.8 kJ/mol, 6% of their mean size", "signs": "agree"}, "entropy_at_298_K_J_mol_K": -202.3, "parting": ["Nb–N 1.96 Å, order 1.06", "Al–H 1.69 Å, order 0.56"], "forming": ["Nb–H 2.08 Å, order 0.37", "Al–N 3.74 Å, order 0.00"], "other_bonds_between_the_two": ["Nb–Al 2.88 Å, order 0.19", "N–Al 1.91 Å, order 0.68"], "charge_on_the_first_reactants_atoms_e": 0.24}]}], "rates": {"no_saddle": "The methods enter only by the reaction's free energy, so their agreement says nothing of the rate's error.", "°C": [100, 200, 300, 400], "log10_rate_constant_cm3_per_molecule_and_s": {"hard spheres": [-9.5, -9.5, -9.4, -9.4]}, "ωB97M-V_log10_chance_per_collision": [0.0, 0.0, 0.0, 0.0], "ωB97M-V_limited_at_300_°C_by": "the reactants' meeting, so this is only a ceiling, and the need to line up can make the real rate far lower"}, "doubts": ["Some of these results are doubtful; see the notes after them."], "notes_on_the_results": {"doubts": ["At 100 °C and 1 bar a complex's free energy in ωB97M-V is 96 kJ/mol under both the free reactants' and the products'. So once collisions have cooled it the pair can be held there, and the products may come far more slowly than this rate, which counts only free reactants."]}, "run_times": ["search over shapes, conformers and spins, with the learned potential OrbMol-v2, 2 runs (34 to 42 atoms): 148 to 233 s each on 16 vCPUs (AMD EPYC).", "ωB97X-D3(BJ) relaxations and vibrations, and single points in four functionals, in PySCF (42 atoms): 8,097 s on 32 vCPUs (AMD EPYC).", "search over shapes, conformers and spins, with the learned potential OrbMol-v2, 2 runs (10 to 18 atoms): 15 to 38 s each on 4 vCPUs (AMD EPYC).", "ωB97X-D3(BJ) relaxations and vibrations, and single points in four functionals, in PySCF (10 atoms): 106 s on 4 vCPUs (AMD EPYC).", "ωB97X-D3(BJ) relaxations and vibrations, and single points in four functionals, in PySCF (34 atoms): 4,966 s on 16 vCPUs (AMD EPYC).", "ωB97X-D3(BJ) relaxations and vibrations, and single points in four functionals, in PySCF (18 atoms): 494 s on 8 vCPUs (Intel Xeon).", "search for a reaction's path, with the learned potential OrbMol-v2 (52 atoms): 4,406 s on 16 vCPUs (AMD EPYC).", "ωB97X-D3(BJ) single points along a path, in PySCF, 2 runs (52 atoms): 2,056 to 2,669 s each on 32 vCPUs (AMD EPYC).", "ωB97X-D3(BJ) relaxation of a complex, its vibrations, and single points in four functionals, in PySCF, 3 runs (52 atoms): 19,596 to 30,734 s each on 32 vCPUs (AMD EPYC, Intel Xeon)."]}